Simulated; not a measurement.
{"formula": "InSeCl", "space_group": "P2_1/c", "property": "effective masses", "method": {"name": "r²SCAN+rVV10 without spin–orbit coupling or phonons, as the bare bands' conductivity masses, averaged over each edge's carriers at 300 K", "program": "The DFT code and BoltzTraP2 26.3.1", "known_error": "In our tests against HSE06 with spin–orbit coupling, r²SCAN's mean masses were 8% off for the electrons of 12 semiconductors and 13% off for the holes of nine, which were mostly too light."}, "notes": ["The layers lie in the bc plane.", "A carrier's mass is the harmonic mean over directions.", "The distance to the next band is the least at one k-point, among the states within 0.1 eV of the edge.", "Spin–orbit coupling on its heavy atoms can change the masses markedly.", "Coordinates of k are in the reciprocal axes of the conventional cell.", "The remaining notes are on the crystal's structure and ground state.", "The gap in r²SCAN+rVV10 is typically 20 to 30% too narrow, by our tests."], "caution": "Some of these results are doubtful; see the notes after them.", "structure": {"cell": {"a": 6.665, "b": 7.504, "c": 6.892, "beta": 112.87}, "sites": [["In", "4e", 0.0278, 0.1257, 0.2342], ["Se", "4e", 0.2496, 0.1199, 0.9822], ["Cl", "4e", 0.2457, 0.6232, 1.0096]], "relaxed_in": "r²SCAN+rVV10", "starting_structure": "a guess, made by putting other elements into another crystal's structure, and relaxing or resizing it with learned potentials"}, "values": {"electron_mass_mₑ": 0.63, "electron_masses_by_direction_mₑ": {"at 8° from the normal to the ab plane": 0.53, "along b": 0.65, "at 8° from a": 0.76}, "electron_mass_within_layers_mₑ": 0.59, "electron_density_of_states_mass_mₑ": 1.2, "effective_density_of_conduction_states_at_300_K_per_cm3": 3.2e+19, "conduction_bottom_at": "zone-boundary point k = (0.5, 0, −0.5)", "distance_to_the_next_conduction_band_eV": 0.0, "hole_mass_mₑ": 2.9, "hole_masses_by_direction_mₑ": {"at 2° from a": 1.2, "at 2° from the normal to the ab plane": 7.9, "along b": 14}, "hole_mass_within_layers_mₑ": 6.2, "hole_density_of_states_mass_mₑ": 7.9, "effective_density_of_valence_states_at_300_K_per_cm3": 5.6e+20, "valence_top_at": "near k = (0.04, 0, 0.22)", "distance_to_the_next_valence_band_eV": 0.0}, "ground_state": {"method": "r²SCAN+rVV10", "program": "dft", "energy_above_hull_meV_per_atom": 0, "magnetic_order": "none"}, "notes_on_the_results": {"notes": ["Two bands meet at the conduction bottom, to within 5 meV.", "HSE06 puts the conduction bottom at Γ, so the electrons' masses may differ from these.", "HSE06 puts the valence top at Γ, so the holes' masses may differ from these.", "With spin–orbit coupling the valence top is at Γ, so the holes' masses may differ from these."]}, "run_times": {"this_property": ["r²SCAN+rVV10 single point with band energies, 6 runs (12 atoms, 36 k-points): from 11 s (bands at 62 k-points) to 26 s (bands at 258 k-points) on 16 vCPUs (Intel Xeon), summing to 1.9 min.", "r²SCAN+rVV10 single point with band energies (12 atoms, 36 k-points, bands at 2 k-points): 15 s on 4 vCPUs (Intel Xeon).", "BoltzTraP2, band interpolation and Boltzmann transport (12 atoms, 6 bands, 659 irreducible k-points): 39 s on 4 vCPUs (AMD EPYC).", "Together these used 34 vCPU-minutes."]}}